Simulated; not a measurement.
{"material": "Cmcm HfGe₂(021) on Ibam SiS₂(110)", "family": "metals on semiconductors and insulators", "design": {"substrate": "SiS2", "film": "HfGe2", "fit": 1}, "method": "One abrupt interface between two stoichiometric slabs in vacuum, at 0 K, with the film strained to the substrate. Indices are on the axes of each space group's standard setting. Each crystal was relaxed beforehand in r²SCAN+rVV10 in VASP. The learned potential PET-MAD ranked its faces and endings, and with D3 chose the arrangement, and but for magnetic metals and some other magnets set the film's thinning and inner displacements and each slab's far face, which DFT holds as they are. r²SCAN+rVV10 in our DFT code (PAW, 480 eV, dipole correction) relaxed up to 6 Å on each side of the interface, and the same atoms of each slab alone, for up to three pairs of endings. The values are those of the pair with the highest work of separation less the cost of its two cuts, which is the potential's less what the bare slabs gain in DFT. Band edges are those of the unstrained bulk crystals in HSE06, plus any spin–orbit shift from r²SCAN in VASP, lined up by the atoms' potentials in each slab's middle, and followed to the interface along any field there.", "check_against_measurements": {"summary": "The barriers were compared with published measurements on 249 pairs, whatever face was measured and with a pair's two barriers related by its measured gap, and were 0.45 eV off for electrons and 0.53 for holes (root mean square), with the largest misses on wide gaps. Their differences between two substrates under one metal beat predicting none, though for electrons only narrowly without the gaps of over 5 eV, but those between two metals on one substrate didn't: they were 0.44 eV off against 0.38, though 70% of those measured at 0.2 eV or more had the right sign. The works were compared with those of 62 pairs, mostly from liquid drops on ceramics or glass and then raised by 28% (the median by which the solid metals' calculated surface energies exceed their liquids' measured surface tensions), and were 0.76 J/m² too high on average, most of all on nitrides, SiC and diamond, and their differences were worse than predicting none (1.04 against 0.54 J/m²). The dipole is unchecked. Where two metals' barriers were calculated to differ by 0.65 eV or more, the measured difference was typically a third of that, so a ranking of metals is the calculation's, and may not hold in real contacts. The 25 electron barriers that were calculated at 0.6 eV or less, with 1.5 eV or more for holes, were 0.5 eV too low on average. About a fifth of the library was added after this comparison: most of its magnets, ordered alloys and semimetals, every crystal of over 24 atoms, and those with Pr, Nd or a noble gas. Eleven electron barriers with those metals, seven of them Cr's, were then 0.77 eV off, or 0.43 without Cr on BN, which was 2.2 eV too low. Three more were stopped unfinished.", "properties": {"electron barrier": {"bar": "missed, with an error in a change of substrate of 0.63 eV, against a bar of 0.40 and 1.31 for predicting no change", "least_change_taken_as_resolved": "0.65 eV"}, "hole barrier": {"bar": "missed, with an error in a change of substrate of 0.80 eV, against a bar of 0.40 and 1.71 for predicting no change", "least_change_taken_as_resolved": "0.8 eV"}}, "failed": {"a barrier's change between two metals on one substrate": "an error of 0.44 eV, against a bar of 0.40 and 0.38 for predicting no change", "work of separation": "an error in a change of 1.04 J/m², against a bar of 0.45 and 0.54 for predicting no change"}}, "known_limit": "Against measurements of liquid metals on crystals with a gap, this method's works of separation did worse than predicting no change. They are those of ideal, clean faces, and can be many times the measured ones, above all on diamond, SiC and nitrides. Our DFT code often warns that a k-mesh, which is shifted off Γ, lacks the crystal's symmetry. For 107 bulk crystals with that warning, the HSE06 gaps were within 0.1 eV of VASP's. Its effect on the slabs is untested.", "warnings": ["Nothing tests how far the two crystals would react in time, or whether this interface could be grown. Other faces, endings or oxygen contents can give very different values."], "substrate": {"formula": "SiS2", "space_group": "Ibam", "lattice_lengths_A": [5.58, 9.494, 5.525], "face": "(110)", "cells_in_the_ending": 1, "outer_planes_before_relaxing": "S, S at 1.1 Å, Si₂ at 1.6 Å, S at 2.0 Å", "on_the_relaxed_bare_face": "each element's outermost atom lies at a depth of 0.0 Å for S and 1.6 Å for Si", "hse06_gap_eV": 3.88, "r2scan_rvv10_gap_without_spin_orbit_coupling_eV": 3.13, "spin_orbit_coupling_included": false, "bare_ionisation_energy_eV": 6.87, "bare_electron_affinity_eV": 2.99}, "film": {"formula": "HfGe2", "space_group": "Cmcm", "lattice_lengths_A": [3.78, 14.938, 3.733], "face": "(021)", "cells_in_the_ending": 1, "outer_planes_before_relaxing": "Ge, Ge at 0.4 Å, Hf₂ at 1.2 Å, Ge at 2.1 Å", "on_the_relaxed_bare_face": "each element's outermost atom lies at a depth of 0.0 Å for Ge and 1.2 Å for Hf", "note": "The lattice lengths are the unstrained crystal's, and the bare levels the strained film's.", "bare_work_function_eV": 4.64}, "fit": "3 cells of HfGe₂(021) on 3 of SiS₂(110), with [3-12] along [1-13], in 91.3 Å² and 144 atoms; the film is strained by −0.8% and −2.9% in the plane and +1.6% along its normal", "values": {"electron_barrier_eV": 1.32, "hole_barrier_eV": 2.56, "work_of_separation_J_per_m2": 0.19, "shortest_distance_across_A": 2.9, "interface_dipole_eV": 0.33}, "standard_errors": {}, "definitions": {"electron_barrier_eV": "The substrate's conduction edge less the Fermi level.", "hole_barrier_eV": "The Fermi level less the substrate's valence edge.", "work_of_separation_J_per_m2": "The energy to part the interface into two relaxed slabs, with the film still strained.", "shortest_distance_across_A": "The shortest distance between an atom of the substrate and one of the film.", "interface_dipole_eV": "How far joining raises the film's levels against the substrate's, from where a common vacuum level puts them."}, "search": ["the learned potential PET-MAD, with D3's dispersion, relaxed 32 placings, and has a work of separation of 0.27 J/m² for this one", "SiS₂ ends, before relaxing and in one cell of its face, in S, S at 1.1 Å, Si₂ at 1.6 Å, S at 2.0 Å", "HfGe₂ ends, before relaxing and in one cell of its face, in Ge, Ge at 0.4 Å, Hf₂ at 1.2 Å, Ge at 2.1 Å"], "other_endings": [], "bonding": "shortest distance across 2.90 Å (Ge–S, the film's atom first); contacts within 1.17 times their covalent radii and 0.7 Å of both atoms' shortest: none", "structure": {"cell_A": [[-8.287, -5.506, 0.0], [8.287, -5.506, 0.0], [0.0, 0.0, 46.08]], "symbols": "S S Si Si S S S S Si Si S S S S Si Si S S S S Si Si S S S S Si Si S S S S Si Si S S S S Si Si S S S S Si Si S S S S Si Si S S S S Si Si S S S S Si Si S S S S Si Si S S Ge Ge Hf Hf Ge Ge Ge Ge Hf Hf Ge Ge Ge Ge Hf Hf Ge Ge Ge Ge Hf Hf Ge Ge Ge Ge Hf Hf Ge Ge Ge Ge Hf Hf Ge Ge Ge Ge Hf Hf Ge Ge Ge Ge Hf Hf Ge Ge Ge Ge Hf Hf Ge Ge Ge Ge Hf Hf Ge Ge Ge Ge Hf Hf Ge Ge Ge Ge Hf Hf Ge Ge", "substrate_atoms": 72, "positions_from_the_learned_potential_A": [[-2.76, -2.88, 6.66], [-0.0, -0.98, 7.89], [4.14, -8.07, 8.25], [-1.39, -2.56, 8.25], [-0.0, -4.15, 8.59], [-2.77, -2.24, 9.84], [0.0, -0.23, 11.53], [0.0, -3.79, 12.67], [1.38, -5.36, 13.11], [-1.38, -5.36, 13.11], [5.52, -6.92, 13.54], [-2.76, -4.98, 14.68], [0.0, -3.06, 16.34], [5.52, -6.62, 17.48], [-1.38, -2.68, 17.92], [4.14, -8.18, 17.92], [-2.76, -4.24, 18.35], [0.0, -2.29, 19.5], [5.49, -5.87, 21.06], [-2.78, -3.86, 22.45], [-1.4, -5.46, 22.8], [1.36, -5.47, 22.76], [-0.04, -1.52, 23.13], [0.01, -5.11, 24.37], [2.76, -2.88, 6.66], [-2.77, -6.49, 7.89], [1.38, -2.56, 8.25], [-4.15, -8.07, 8.25], [5.52, -4.15, 8.59], [2.76, -2.24, 9.84], [-2.76, -5.74, 11.53], [5.52, -3.79, 12.67], [6.91, -5.36, 13.11], [4.14, -5.36, 13.11], [-5.52, -6.92, 13.54], [2.76, -4.98, 14.68], [-2.76, -8.57, 16.34], [-5.52, -6.62, 17.48], [-4.14, -8.18, 17.92], [1.38, -2.68, 17.92], [2.76, -4.24, 18.35], [-2.76, -7.79, 19.5], [-5.49, -5.86, 21.13], [2.71, -3.88, 22.31], [4.11, -5.45, 22.63], [6.9, -5.45, 22.61], [-2.78, -7.04, 23.2], [5.51, -4.96, 24.15], [-0.0, -8.38, 6.66], [2.76, -6.49, 7.89], [-1.38, -8.07, 8.25], [1.38, -8.07, 8.25], [-5.53, -4.15, 8.59], [-0.0, -7.75, 9.84], [2.76, -5.74, 11.53], [-5.52, -3.79, 12.67], [-4.14, -5.36, 13.11], [-6.91, -5.36, 13.11], [0.0, -6.92, 13.54], [0.0, -10.48, 14.68], [2.76, -8.57, 16.34], [0.0, -6.62, 17.48], [1.38, -8.18, 17.92], [-1.38, -8.18, 17.92], [0.0, -9.75, 18.35], [2.76, -7.8, 19.5], [-0.05, -5.83, 21.21], [0.02, -9.4, 22.21], [-6.92, -5.49, 22.66], [-4.16, -5.47, 22.74], [2.77, -7.03, 23.16], [-5.58, -5.13, 24.28], [1.09, -5.3, 39.42], [4.9, -5.3, 39.18], [-0.69, -3.47, 38.22], [2.83, -3.47, 38.07], [-2.69, -8.97, 37.51], [0.87, -5.3, 36.92], [3.27, -5.3, 36.1], [-1.78, -3.46, 35.64], [0.97, -3.46, 34.9], [4.61, -3.47, 34.63], [-0.94, -5.3, 33.95], [2.44, -5.3, 33.56], [4.81, -5.3, 32.66], [-0.1, -3.46, 32.27], [2.63, -3.47, 31.57], [-2.01, -5.3, 31.3], [0.73, -5.29, 30.55], [4.01, -5.3, 30.14], [-1.9, -3.47, 29.28], [1.65, -3.48, 28.71], [4.43, -3.47, 28.17], [-0.34, -5.3, 27.94], [2.41, -5.3, 27.05], [6.19, -5.31, 26.81], [1.09, -1.63, 39.42], [-3.39, -7.13, 39.18], [7.59, -5.3, 38.22], [-5.45, -5.3, 38.07], [-2.69, -5.3, 37.51], [0.87, -1.63, 36.92], [-5.02, -7.14, 36.1], [6.51, -5.3, 35.64], [-7.32, -5.3, 34.9], [-3.68, -5.3, 34.63], [-0.94, -1.63, 33.95], [2.44, -1.63, 33.56], [-3.47, -7.14, 32.66], [-0.1, -10.8, 32.27], [-5.65, -5.3, 31.57], [-2.01, -1.64, 31.31], [0.74, -1.63, 30.56], [-4.3, -7.14, 30.12], [6.42, -5.3, 29.33], [-6.62, -5.3, 28.66], [-3.87, -5.3, 28.16], [-0.34, -1.63, 27.98], [2.37, -1.67, 27.04], [-2.13, -7.15, 26.78], [1.09, -8.97, 39.42], [-3.39, -3.46, 39.18], [-0.69, -7.14, 38.22], [2.83, -7.14, 38.07], [5.6, -7.13, 37.51], [0.87, -8.97, 36.92], [-5.02, -3.47, 36.1], [-1.78, -7.13, 35.64], [0.97, -7.13, 34.9], [4.61, -7.14, 34.63], [-0.94, -8.97, 33.95], [2.44, -8.97, 33.56], [-3.47, -3.47, 32.66], [-0.1, -7.13, 32.27], [2.63, -7.13, 31.58], [-2.01, -8.97, 31.32], [0.74, -8.97, 30.56], [-4.3, -3.47, 30.12], [-1.89, -7.13, 29.29], [1.65, -7.1, 28.73], [4.43, -7.12, 28.16], [-0.34, -8.97, 27.99], [2.36, -8.91, 27.06], [-2.14, -3.46, 26.77]], "relaxed_positions_A": [[-2.76, -2.88, 6.66], [-0.0, -0.98, 7.89], [4.14, -8.07, 8.25], [-1.39, -2.56, 8.25], [-0.0, -4.15, 8.59], [-2.77, -2.24, 9.84], [0.0, -0.23, 11.53], [0.0, -3.79, 12.67], [1.38, -5.36, 13.11], [-1.38, -5.36, 13.11], [5.52, -6.92, 13.54], [-2.76, -4.98, 14.68], [0.0, -3.06, 16.34], [5.52, -6.62, 17.48], [-1.38, -2.68, 17.92], [4.14, -8.18, 17.92], [-2.76, -4.24, 18.35], [-0.0, -2.3, 19.5], [5.48, -5.86, 21.03], [-2.81, -3.87, 22.34], [-1.42, -5.45, 22.72], [1.34, -5.46, 22.7], [-0.07, -1.5, 23.11], [-0.02, -5.08, 24.29], [2.76, -2.88, 6.66], [-2.77, -6.49, 7.89], [1.38, -2.56, 8.25], [-4.15, -8.07, 8.25], [5.52, -4.15, 8.59], [2.76, -2.24, 9.84], [-2.76, -5.74, 11.53], [5.52, -3.79, 12.67], [6.91, -5.36, 13.11], [4.14, -5.36, 13.11], [-5.52, -6.92, 13.54], [2.76, -4.98, 14.68], [-2.76, -8.57, 16.34], [-5.52, -6.62, 17.48], [-4.14, -8.18, 17.92], [1.38, -2.68, 17.92], [2.76, -4.24, 18.35], [-2.76, -7.8, 19.5], [-5.54, -5.85, 21.1], [2.69, -3.88, 22.22], [4.09, -5.45, 22.59], [6.87, -5.44, 22.6], [-2.8, -7.02, 23.15], [5.47, -4.95, 24.13], [-0.0, -8.38, 6.66], [2.76, -6.49, 7.89], [-1.38, -8.07, 8.25], [1.38, -8.07, 8.25], [-5.53, -4.15, 8.59], [-0.0, -7.75, 9.84], [2.76, -5.74, 11.53], [-5.52, -3.79, 12.67], [-4.14, -5.36, 13.11], [-6.91, -5.36, 13.11], [0.0, -6.92, 13.54], [0.0, -10.48, 14.68], [2.76, -8.57, 16.34], [0.0, -6.62, 17.48], [1.38, -8.18, 17.92], [-1.38, -8.18, 17.92], [0.0, -9.75, 18.35], [2.76, -7.8, 19.5], [-0.06, -5.84, 21.13], [-0.01, -9.39, 22.21], [-6.94, -5.47, 22.66], [-4.18, -5.46, 22.7], [2.74, -7.02, 23.11], [-5.58, -5.1, 24.25], [1.12, -5.31, 39.46], [4.94, -5.3, 39.22], [-0.66, -3.47, 38.26], [2.87, -3.47, 38.11], [-2.65, -8.97, 37.55], [0.9, -5.3, 36.96], [3.31, -5.3, 36.14], [-1.74, -3.47, 35.68], [1.01, -3.47, 34.94], [4.65, -3.47, 34.68], [-0.9, -5.31, 33.99], [2.48, -5.3, 33.6], [4.85, -5.3, 32.7], [-0.06, -3.46, 32.31], [2.67, -3.47, 31.61], [-1.99, -5.3, 31.33], [0.76, -5.3, 30.59], [4.05, -5.3, 30.18], [-1.87, -3.47, 29.32], [1.66, -3.48, 28.81], [4.44, -3.47, 28.21], [-0.33, -5.3, 28.0], [2.38, -5.3, 27.09], [6.18, -5.31, 26.92], [1.12, -1.64, 39.46], [-3.35, -7.14, 39.22], [7.63, -5.3, 38.26], [-5.42, -5.31, 38.11], [-2.65, -5.3, 37.55], [0.9, -1.63, 36.96], [-4.98, -7.14, 36.14], [6.55, -5.3, 35.68], [-7.28, -5.3, 34.94], [-3.64, -5.31, 34.68], [-0.9, -1.63, 33.99], [2.48, -1.63, 33.6], [-3.44, -7.14, 32.7], [-0.06, -10.81, 32.31], [-5.62, -5.3, 31.61], [-1.99, -1.64, 31.35], [0.76, -1.62, 30.59], [-4.26, -7.14, 30.16], [6.44, -5.31, 29.38], [-6.61, -5.3, 28.72], [-3.84, -5.3, 28.2], [-0.32, -1.64, 28.02], [2.35, -1.71, 27.07], [-2.14, -7.15, 26.85], [1.12, -8.98, 39.46], [-3.35, -3.47, 39.22], [-0.66, -7.14, 38.26], [2.87, -7.14, 38.11], [5.64, -7.14, 37.55], [0.9, -8.98, 36.96], [-4.98, -3.47, 36.14], [-1.74, -7.14, 35.68], [1.01, -7.14, 34.94], [4.65, -7.14, 34.68], [-0.9, -8.98, 33.99], [2.48, -8.97, 33.6], [-3.44, -3.47, 32.7], [-0.06, -7.14, 32.31], [2.66, -7.14, 31.61], [-1.98, -8.97, 31.35], [0.76, -8.98, 30.59], [-4.26, -3.47, 30.16], [-1.87, -7.14, 29.33], [1.65, -7.12, 28.83], [4.43, -7.13, 28.21], [-0.33, -8.97, 28.02], [2.35, -8.87, 27.1], [-2.15, -3.46, 26.84]], "largest_force_eV_per_A": 0.03}, "run_times": ["structure search with the learned potential PET-MAD and D3 (144 atoms): 292 s on 16 vCPUs (AMD EPYC).", "r²SCAN+rVV10 potentials and edges of a bulk crystal in our DFT code (6 atoms): 4 s on 16 vCPUs (AMD EPYC).", "HSE06 band edges of a bulk crystal in our DFT code (6 atoms): 7 s on 16 vCPUs (AMD EPYC).", "r²SCAN+rVV10 relaxation of a slab in our DFT code, 3 runs (72 to 144 atoms): 49 to 376 s each on 16 vCPUs (AMD EPYC).", "r²SCAN+rVV10 single point of a slab in our DFT code (144 atoms): 157 s on 60 vCPUs (AMD EPYC).", "r²SCAN+rVV10 single point of a slab in our DFT code, 2 runs (72 atoms): 39 to 163 s each on 16 vCPUs (AMD EPYC, Intel Xeon)."]}